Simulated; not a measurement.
{"material": "Fddd TiSi₂(010) on Pnnm In₄Se₃(010)", "family": "metals on semiconductors and insulators", "design": {"substrate": "In4Se3", "film": "TiSi2", "fit": 1}, "method": "One abrupt interface between two stoichiometric slabs in vacuum, at 0 K, with the film strained to the substrate. Indices are on the axes of each space group's standard setting. Each crystal was relaxed beforehand in r²SCAN+rVV10 in VASP. The learned potential PET-MAD ranked its faces and endings, and with D3 chose the arrangement, and but for magnetic metals and some other magnets set the film's thinning and inner displacements and each slab's far face, which DFT holds as they are. r²SCAN+rVV10 in our DFT code (PAW, 480 eV, dipole correction) relaxed up to 6 Å on each side of the interface, and the same atoms of each slab alone, for up to three pairs of endings. The values are those of the pair with the highest work of separation less the cost of its two cuts, which is the potential's less what the bare slabs gain in DFT. Band edges are those of the unstrained bulk crystals in HSE06, plus any spin–orbit shift from r²SCAN in VASP, lined up by the atoms' potentials in each slab's middle, and followed to the interface along any field there.", "check_against_measurements": {"summary": "The barriers were compared with published measurements on 249 pairs, whatever face was measured and with a pair's two barriers related by its measured gap, and were 0.45 eV off for electrons and 0.53 for holes (root mean square), with the largest misses on wide gaps. Their differences between two substrates under one metal beat predicting none, though for electrons only narrowly without the gaps of over 5 eV, but those between two metals on one substrate didn't: they were 0.44 eV off against 0.38, though 70% of those measured at 0.2 eV or more had the right sign. The works were compared with those of 62 pairs, mostly from liquid drops on ceramics or glass and then raised by 28% (the median by which the solid metals' calculated surface energies exceed their liquids' measured surface tensions), and were 0.76 J/m² too high on average, most of all on nitrides, SiC and diamond, and their differences were worse than predicting none (1.04 against 0.54 J/m²). The dipole is unchecked. Where two metals' barriers were calculated to differ by 0.65 eV or more, the measured difference was typically a third of that, so a ranking of metals is the calculation's, and may not hold in real contacts. The 25 electron barriers that were calculated at 0.6 eV or less, with 1.5 eV or more for holes, were 0.5 eV too low on average. About a fifth of the library was added after this comparison: most of its magnets, ordered alloys and semimetals, every crystal of over 24 atoms, and those with Pr, Nd or a noble gas. Eleven electron barriers with those metals, seven of them Cr's, were then 0.77 eV off, or 0.43 without Cr on BN, which was 2.2 eV too low. Three more were stopped unfinished.", "properties": {"electron barrier": {"bar": "missed, with an error in a change of substrate of 0.63 eV, against a bar of 0.40 and 1.31 for predicting no change", "least_change_taken_as_resolved": "0.65 eV"}, "hole barrier": {"bar": "missed, with an error in a change of substrate of 0.80 eV, against a bar of 0.40 and 1.71 for predicting no change", "least_change_taken_as_resolved": "0.8 eV"}}, "failed": {"a barrier's change between two metals on one substrate": "an error of 0.44 eV, against a bar of 0.40 and 0.38 for predicting no change", "work of separation": "an error in a change of 1.04 J/m², against a bar of 0.45 and 0.54 for predicting no change"}}, "known_limit": "Against measurements of liquid metals on crystals with a gap, this method's works of separation did worse than predicting no change. They are those of ideal, clean faces, and can be many times the measured ones, above all on diamond, SiC and nitrides.", "warnings": ["Only those faces of In₄Se₃ that have small cells were tried, so it may have one of lower energy.", "Nothing tests how far the two crystals would react in time, or whether this interface could be grown. Other faces, endings or oxygen contents can give very different values."], "caution": "Some of these results are doubtful; see the notes after them.", "substrate": {"formula": "In4Se3", "space_group": "Pnnm", "lattice_lengths_A": [12.372, 15.444, 4.085], "face": "(010)", "cells_in_the_ending": 1, "outer_planes_before_relaxing": "InSe, In at 1.7 Å, Se at 2.6 Å", "on_the_relaxed_bare_face": "each element's outermost atom lies at a depth of 0.0 Å for Se and 0.4 Å for In", "hse06_gap_eV": 0.62, "r2scan_rvv10_gap_without_spin_orbit_coupling_eV": 0.45, "spin_orbit_coupling_included": true, "bare_ionisation_energy_eV": 4.86, "bare_electron_affinity_eV": 4.23}, "film": {"formula": "TiSi2", "space_group": "Fddd", "lattice_lengths_A": [4.777, 8.226, 8.508], "face": "(010)", "cells_in_the_ending": 1, "outer_planes_before_relaxing": "Si, Ti at 0.7 Å, Si at 1.4 Å, Si at 2.1 Å", "on_the_relaxed_bare_face": "each element's outermost atom lies at a depth of 0.0 Å for Si and 0.5 Å for Ti", "note": "The lattice lengths are the unstrained crystal's, and the bare levels the strained film's.", "bare_work_function_eV": 4.48}, "fit": "5 cells of TiSi₂(010) on 2 of In₄Se₃(010), with [30-1] along [001], in 101.1 Å² and 174 atoms; the film is strained by +1.8% and −2.3% in the plane and +0.3% along its normal", "values": {"electron_barrier_eV": 0.06, "hole_barrier_eV": 0.57, "work_of_separation_J_per_m2": 0.62, "shortest_distance_across_A": 2.6, "interface_dipole_eV": 0.19}, "standard_errors": {"electron_barrier_eV": 0.2, "hole_barrier_eV": 0.2, "interface_dipole_eV": 0.2}, "definitions": {"electron_barrier_eV": "The substrate's conduction edge less the Fermi level.", "hole_barrier_eV": "The Fermi level less the substrate's valence edge.", "work_of_separation_J_per_m2": "The energy to part the interface into two relaxed slabs, with the film still strained.", "shortest_distance_across_A": "The shortest distance between an atom of the substrate and one of the film.", "interface_dipole_eV": "How far joining raises the film's levels against the substrate's, from where a common vacuum level puts them.", "standard_errors": "Rough allowances for tied endings, a field in a slab, charge in r²SCAN's bands or a semimetal's gap on the k-mesh. They aren't statistical, and leave out the method's own error."}, "search": ["the learned potential PET-MAD, with D3's dispersion, relaxed 32 placings, and has a work of separation of 0.70 J/m² for this one", "In₄Se₃ ends, before relaxing and in one cell of its face, in InSe, In at 1.7 Å, Se at 2.6 Å", "TiSi₂ ends, before relaxing and in one cell of its face, in Si, Ti at 0.7 Å, Si at 1.4 Å, Si at 2.1 Å"], "other_endings": [], "bonding": "shortest distance across 2.60 Å (Ti–Se, the film's atom first); contacts within 1.17 times their covalent radii and 0.7 Å of both atoms' shortest: Ti–Se 2.0 per nm² at 2.60–2.63 Å, Ti–In 3.0 per nm² at 2.79–2.99 Å, Si–In 1.0 per nm² at 2.94 Å", "structure": {"cell_A": [[-8.17, 0.0, 0.0], [-4.085, -12.372, 0.0], [0.0, 0.0, 51.84]], "symbols": "In Se In Se In In Se Se In In Se In Se In In Se In Se In In Se Se In In Se In Se In In Se In Se In In Se Se In In Se In Se In In Se In Se In In Se Se In In Se In Se In In Se In Se In In Se Se In In Se In Se In In Se In Se In In Se Se In In Se In Se In Si Ti Si Si Ti Si Si Ti Si Si Ti Si Si Ti Si Si Ti Si Si Ti Si Si Ti Si Si Ti Si Si Ti Si Si Ti Si Si Ti Si Si Ti Si Si Ti Si Si Ti Si Si Ti Si Si Ti Si Si Ti Si Si Ti Si Si Ti Si Si Ti Si Si Ti Si Si Ti Si Si Ti Si Si Ti Si Si Ti Si Si Ti Si Si Ti Si Si Ti Si Si Ti Si", "substrate_atoms": 84, "positions_from_the_learned_potential_A": [[-8.17, -1.36, 7.1], [-8.17, -4.22, 6.74], [-6.13, -4.48, 8.36], [-6.13, -1.93, 9.41], [-6.12, -5.86, 10.78], [-8.17, -1.94, 11.24], [-6.12, -10.63, 11.26], [-8.17, -4.49, 12.02], [-6.13, -8.22, 12.31], [-8.16, -11.85, 12.56], [-8.17, -8.05, 14.06], [-6.13, -4.88, 14.42], [-6.13, -1.93, 14.43], [-8.17, -10.59, 15.03], [-8.17, -1.78, 16.1], [-6.13, -10.44, 16.7], [-6.13, -7.49, 16.71], [-8.17, -4.32, 17.06], [-8.17, -0.32, 18.45], [-6.13, -4.2, 18.82], [-8.17, -7.91, 19.09], [-6.13, -1.72, 19.76], [-8.17, -10.38, 20.03], [-6.13, -6.5, 20.39], [-6.13, -10.51, 21.79], [-8.17, -1.3, 22.14], [-8.17, -4.26, 22.15], [-6.13, -7.97, 22.75], [-6.13, -4.41, 23.82], [-8.17, -8.11, 24.42], [-8.17, -11.07, 24.43], [-6.13, -1.87, 24.78], [-6.09, -5.63, 26.33], [-8.18, -2.09, 26.49], [-6.14, -10.53, 26.78], [-8.17, -4.43, 27.62], [-6.23, -8.02, 27.8], [-8.13, -11.98, 27.99], [-8.22, -7.94, 29.64], [-8.19, -10.5, 30.33], [-6.2, -10.68, 32.07], [-7.62, -5.82, 32.66], [-4.09, -1.36, 7.1], [-4.09, -4.22, 6.74], [-2.05, -4.48, 8.36], [-2.04, -1.93, 9.41], [-2.04, -5.86, 10.78], [-4.09, -1.94, 11.24], [-10.2, -10.63, 11.26], [-4.08, -4.49, 12.02], [-10.22, -8.22, 12.31], [-4.07, -11.85, 12.56], [-4.09, -8.05, 14.06], [-2.04, -4.88, 14.42], [-2.04, -1.93, 14.43], [-4.09, -10.59, 15.03], [-4.09, -1.78, 16.1], [-10.21, -10.44, 16.7], [-10.21, -7.49, 16.71], [-4.09, -4.32, 17.06], [-4.09, -0.32, 18.45], [-2.04, -4.2, 18.82], [-4.09, -7.91, 19.09], [-2.04, -1.72, 19.76], [-4.09, -10.38, 20.03], [-10.21, -6.5, 20.39], [-10.21, -10.51, 21.79], [-4.09, -1.3, 22.14], [-4.09, -4.26, 22.15], [-10.21, -7.97, 22.75], [-2.04, -4.41, 23.82], [-4.09, -8.11, 24.42], [-4.09, -11.07, 24.43], [-2.04, -1.87, 24.78], [-2.05, -5.68, 26.3], [-4.08, -2.01, 26.54], [-10.21, -10.58, 26.85], [-4.07, -4.39, 27.62], [-10.24, -8.04, 27.82], [-4.11, -12.04, 27.87], [-4.09, -8.13, 29.64], [-4.3, -10.77, 30.29], [-10.32, -10.82, 31.86], [-2.74, -7.95, 32.07], [-8.83, -6.93, 45.1], [-5.66, -6.89, 44.54], [-7.65, -5.54, 43.6], [-7.68, -8.11, 43.3], [-9.73, -6.85, 42.47], [-5.63, -6.86, 41.79], [-7.68, -5.62, 41.11], [-7.68, -8.1, 40.49], [-9.73, -6.86, 39.72], [-5.64, -6.86, 39.15], [-7.68, -5.61, 38.37], [-7.68, -8.1, 37.76], [-9.71, -6.85, 37.08], [-5.62, -6.84, 36.44], [-3.59, -8.05, 35.52], [-7.58, -7.9, 35.26], [-9.73, -6.85, 34.34], [-5.12, -6.94, 33.74], [-4.74, -9.4, 45.1], [-9.74, -9.36, 44.54], [-3.57, -8.02, 43.6], [-3.59, -10.58, 43.3], [-5.64, -9.33, 42.47], [-9.72, -9.33, 41.79], [-3.6, -8.1, 41.11], [-3.6, -10.57, 40.49], [-5.64, -9.33, 39.72], [-9.73, -9.33, 39.15], [-3.6, -8.1, 38.35], [-3.61, -10.59, 37.76], [-5.64, -9.34, 37.06], [-9.75, -9.33, 36.41], [-7.69, -10.6, 35.62], [-3.6, -10.44, 35.28], [-5.71, -9.37, 34.28], [-8.76, -9.33, 33.89], [-0.66, -1.98, 45.1], [-5.66, -1.94, 44.54], [-7.65, -0.59, 43.6], [-7.68, -3.16, 43.3], [-1.56, -1.91, 42.47], [-5.63, -1.91, 41.79], [-7.68, -0.68, 41.11], [-7.68, -3.15, 40.49], [-1.56, -1.91, 39.72], [-5.64, -1.91, 39.15], [-7.68, -0.68, 38.39], [-7.67, -3.15, 37.69], [-1.55, -1.92, 37.08], [-5.62, -1.92, 36.43], [-3.57, -3.15, 35.51], [-7.67, -3.14, 35.03], [-1.57, -1.92, 34.32], [-5.05, -1.9, 33.8], [-8.83, -11.88, 45.1], [-5.66, -11.84, 44.54], [-7.65, -10.49, 43.6], [-3.59, -0.68, 43.3], [-9.73, -11.8, 42.47], [-5.63, -11.81, 41.79], [-7.68, -10.57, 41.11], [-3.6, -0.67, 40.49], [-9.73, -11.81, 39.72], [-5.64, -11.81, 39.15], [-7.69, -10.57, 38.36], [-3.6, -0.67, 37.72], [-9.73, -11.82, 37.07], [-5.64, -11.82, 36.38], [-7.65, -0.77, 35.68], [-3.59, -0.61, 35.19], [-9.81, -11.8, 34.25], [-4.54, -11.99, 33.84], [-4.74, -4.45, 45.1], [-1.57, -4.42, 44.54], [-3.57, -3.07, 43.6], [-3.59, -5.63, 43.3], [-5.64, -4.38, 42.47], [-1.55, -4.38, 41.79], [-3.6, -3.15, 41.11], [-3.6, -5.62, 40.49], [-5.64, -4.38, 39.72], [-1.56, -4.38, 39.15], [-3.6, -3.14, 38.36], [-3.59, -5.62, 37.74], [-5.62, -4.37, 37.07], [-1.53, -4.38, 36.45], [-7.65, -5.54, 35.58], [-3.58, -5.58, 35.22], [-5.57, -4.38, 34.27], [-1.78, -4.38, 33.81]], "relaxed_positions_A": [[-8.17, -1.36, 7.1], [-8.17, -4.22, 6.74], [-6.13, -4.48, 8.36], [-6.13, -1.93, 9.41], [-6.12, -5.86, 10.78], [-8.17, -1.94, 11.24], [-6.12, -10.63, 11.26], [-8.17, -4.49, 12.02], [-6.13, -8.22, 12.31], [-8.16, -11.85, 12.56], [-8.17, -8.05, 14.06], [-6.13, -4.88, 14.42], [-6.13, -1.93, 14.43], [-8.17, -10.59, 15.03], [-8.17, -1.78, 16.1], [-6.13, -10.44, 16.7], [-6.13, -7.49, 16.71], [-8.17, -4.32, 17.06], [-8.17, -0.32, 18.45], [-6.13, -4.2, 18.82], [-8.17, -7.91, 19.09], [-6.13, -1.72, 19.76], [-8.17, -10.38, 20.03], [-6.13, -6.5, 20.39], [-6.13, -10.51, 21.79], [-8.17, -1.3, 22.14], [-8.17, -4.26, 22.15], [-6.13, -7.97, 22.75], [-6.13, -4.41, 23.82], [-8.17, -8.11, 24.42], [-8.17, -11.07, 24.43], [-6.13, -1.87, 24.78], [-6.1, -5.62, 26.33], [-8.17, -2.08, 26.49], [-6.15, -10.5, 26.76], [-8.17, -4.41, 27.63], [-6.19, -8.0, 27.81], [-8.13, -11.98, 27.96], [-8.19, -7.94, 29.61], [-8.19, -10.51, 30.3], [-6.18, -10.57, 32.03], [-7.65, -5.8, 32.66], [-4.09, -1.36, 7.1], [-4.09, -4.22, 6.74], [-2.05, -4.48, 8.36], [-2.04, -1.93, 9.41], [-2.04, -5.86, 10.78], [-4.09, -1.94, 11.24], [-10.2, -10.63, 11.26], [-4.08, -4.49, 12.02], [-10.22, -8.22, 12.31], [-4.07, -11.85, 12.56], [-4.09, -8.05, 14.06], [-2.04, -4.88, 14.42], [-2.04, -1.93, 14.43], [-4.09, -10.59, 15.03], [-4.09, -1.78, 16.1], [-10.21, -10.44, 16.7], [-10.21, -7.49, 16.71], [-4.09, -4.32, 17.06], [-4.09, -0.32, 18.45], [-2.04, -4.2, 18.82], [-4.09, -7.91, 19.09], [-2.04, -1.72, 19.76], [-4.09, -10.38, 20.03], [-10.21, -6.5, 20.39], [-10.21, -10.51, 21.79], [-4.09, -1.3, 22.14], [-4.09, -4.26, 22.15], [-10.21, -7.97, 22.75], [-2.04, -4.41, 23.82], [-4.09, -8.11, 24.42], [-4.09, -11.07, 24.43], [-2.04, -1.87, 24.78], [-2.05, -5.66, 26.31], [-4.08, -2.02, 26.52], [-10.21, -10.55, 26.83], [-4.07, -4.37, 27.64], [-10.2, -8.03, 27.8], [-4.12, -12.01, 27.84], [-4.05, -8.14, 29.61], [-4.25, -10.79, 30.28], [-10.3, -10.81, 31.86], [-2.75, -7.85, 32.09], [-8.82, -6.91, 45.17], [-5.65, -6.88, 44.61], [-7.64, -5.53, 43.67], [-7.67, -8.1, 43.37], [-9.72, -6.84, 42.54], [-5.62, -6.85, 41.85], [-7.67, -5.61, 41.17], [-7.67, -8.08, 40.56], [-9.71, -6.85, 39.78], [-5.63, -6.85, 39.22], [-7.67, -5.61, 38.41], [-7.68, -8.09, 37.8], [-9.71, -6.85, 37.11], [-5.62, -6.83, 36.48], [-3.62, -8.08, 35.52], [-7.53, -7.89, 35.25], [-9.7, -6.87, 34.4], [-5.2, -6.97, 33.78], [-4.73, -9.39, 45.17], [-9.73, -9.35, 44.61], [-3.56, -8.01, 43.67], [-3.58, -10.57, 43.37], [-5.63, -9.32, 42.54], [-9.7, -9.32, 41.85], [-3.59, -8.09, 41.17], [-3.59, -10.56, 40.56], [-5.63, -9.32, 39.78], [-9.71, -9.32, 39.22], [-3.59, -8.09, 38.38], [-3.6, -10.57, 37.78], [-5.64, -9.34, 37.1], [-9.74, -9.31, 36.4], [-7.69, -10.66, 35.61], [-3.59, -10.5, 35.27], [-5.71, -9.4, 34.3], [-8.71, -9.32, 33.89], [-0.65, -1.97, 45.17], [-5.65, -1.93, 44.61], [-7.64, -0.58, 43.67], [-7.67, -3.15, 43.37], [-1.55, -1.89, 42.54], [-5.62, -1.9, 41.85], [-7.67, -0.66, 41.17], [-7.67, -3.14, 40.56], [-1.54, -1.9, 39.78], [-5.63, -1.9, 39.22], [-7.67, -0.66, 38.41], [-7.66, -3.14, 37.77], [-1.52, -1.9, 37.12], [-5.61, -1.92, 36.5], [-3.59, -3.14, 35.46], [-7.64, -3.16, 35.04], [-1.53, -1.93, 34.36], [-5.48, -1.93, 33.85], [-8.82, -11.86, 45.17], [-5.65, -11.83, 44.61], [-7.64, -10.48, 43.67], [-3.58, -0.67, 43.37], [-9.72, -11.79, 42.54], [-5.62, -11.8, 41.85], [-7.67, -10.56, 41.17], [-3.59, -0.66, 40.56], [-9.71, -11.79, 39.78], [-5.63, -11.8, 39.22], [-7.68, -10.56, 38.4], [-3.58, -0.66, 37.72], [-9.72, -11.8, 37.11], [-5.63, -11.81, 36.4], [-7.64, -0.78, 35.66], [-3.61, -0.66, 35.09], [-9.79, -11.81, 34.25], [-4.65, -12.01, 33.84], [-4.73, -4.44, 45.17], [-1.56, -4.4, 44.61], [-3.56, -3.06, 43.67], [-3.58, -5.62, 43.37], [-5.63, -4.37, 42.54], [-1.53, -4.37, 41.85], [-3.59, -3.14, 41.17], [-3.59, -5.61, 40.56], [-5.63, -4.37, 39.78], [-1.54, -4.37, 39.22], [-3.58, -3.13, 38.37], [-3.58, -5.61, 37.78], [-5.63, -4.37, 37.09], [-1.52, -4.36, 36.48], [-7.65, -5.53, 35.61], [-3.57, -5.61, 35.19], [-5.59, -4.41, 34.33], [-1.8, -4.37, 33.83]], "largest_force_eV_per_A": 0.078}, "notes_on_the_results": {"warnings": ["The Fermi level has reached r²SCAN's own conduction band, whose carriers hold it back, so the barriers are less sure. The edges are read just behind the relaxed atoms.", "The joined cell has rearranged, moving an atom of In in In₄Se₃ by 2.3 Å, and another search could end elsewhere.", "The crystals have begun to react or mix, and the values include that. These atoms have lost at least half of their shortest bonds to their own crystal, and are bonded to the other: 1 In of In₄Se₃ (from Se to Ti)."]}, "run_times": ["structure search with the learned potential PET-MAD and D3 (174 atoms): 325 s on 16 vCPUs (Intel Xeon).", "r²SCAN+rVV10 potentials and edges of a bulk crystal in our DFT code (28 atoms): 11 s on 16 vCPUs (AMD EPYC).", "HSE06 band edges of a bulk crystal in our DFT code (28 atoms): 13 s on 60 vCPUs (AMD EPYC).", "r²SCAN+rVV10 relaxation of a slab in our DFT code, 3 runs (84 to 174 atoms): 110 to 605 s each on 16 vCPUs (AMD EPYC, Intel Xeon).", "r²SCAN+rVV10 single point of a slab in our DFT code (174 atoms): 580 s on 60 vCPUs (Intel Xeon).", "r²SCAN+rVV10 single point of a slab in our DFT code, 2 runs (84 to 90 atoms): 128 to 173 s each on 16 vCPUs (AMD EPYC, Intel Xeon)."]}